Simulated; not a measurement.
{"material": "Cmcm Zr₃AlN(001) on Fm-3m HfO₂(111)", "family": "metals on semiconductors and insulators", "design": {"substrate": "HfO2 Fm-3m", "film": "Zr3AlN", "fit": 1}, "method": "One abrupt interface between two stoichiometric slabs in vacuum, at 0 K, with the film strained to the substrate. Indices are on the axes of each space group's standard setting. Each crystal was relaxed beforehand in r²SCAN+rVV10 in VASP. The learned potential PET-MAD ranked its faces and endings, and with D3 chose the arrangement, and but for magnetic metals and some other magnets set the film's thinning and inner displacements and each slab's far face, which DFT holds as they are. r²SCAN+rVV10 in our DFT code (PAW, 480 eV, dipole correction) relaxed up to 6 Å on each side of the interface, and the same atoms of each slab alone, for up to three pairs of endings. The values are those of the pair with the highest work of separation less the cost of its two cuts, which is the potential's less what the bare slabs gain in DFT. Band edges are those of the unstrained bulk crystals in HSE06, plus any spin–orbit shift from r²SCAN in VASP, lined up by the atoms' potentials in each slab's middle, and followed to the interface along any field there.", "check_against_measurements": {"summary": "The barriers were compared with published measurements on 249 pairs, whatever face was measured and with a pair's two barriers related by its measured gap, and were 0.45 eV off for electrons and 0.53 for holes (root mean square), with the largest misses on wide gaps. Their differences between two substrates under one metal beat predicting none, though for electrons only narrowly without the gaps of over 5 eV, but those between two metals on one substrate didn't: they were 0.44 eV off against 0.38, though 70% of those measured at 0.2 eV or more had the right sign. The works were compared with those of 62 pairs, mostly from liquid drops on ceramics or glass and then raised by 28% (the median by which the solid metals' calculated surface energies exceed their liquids' measured surface tensions), and were 0.76 J/m² too high on average, most of all on nitrides, SiC and diamond, and their differences were worse than predicting none (1.04 against 0.54 J/m²). The dipole is unchecked. Where two metals' barriers were calculated to differ by 0.65 eV or more, the measured difference was typically a third of that, so a ranking of metals is the calculation's, and may not hold in real contacts. The 25 electron barriers that were calculated at 0.6 eV or less, with 1.5 eV or more for holes, were 0.5 eV too low on average. About a fifth of the library was added after this comparison: most of its magnets, ordered alloys and semimetals, every crystal of over 24 atoms, and those with Pr, Nd or a noble gas. Eleven electron barriers with those metals, seven of them Cr's, were then 0.77 eV off, or 0.43 without Cr on BN, which was 2.2 eV too low. Three more were stopped unfinished.", "properties": {"electron barrier": {"bar": "missed, with an error in a change of substrate of 0.63 eV, against a bar of 0.40 and 1.31 for predicting no change", "least_change_taken_as_resolved": "0.65 eV"}, "hole barrier": {"bar": "missed, with an error in a change of substrate of 0.80 eV, against a bar of 0.40 and 1.71 for predicting no change", "least_change_taken_as_resolved": "0.8 eV"}}, "failed": {"a barrier's change between two metals on one substrate": "an error of 0.44 eV, against a bar of 0.40 and 0.38 for predicting no change", "work of separation": "an error in a change of 1.04 J/m², against a bar of 0.45 and 0.54 for predicting no change"}}, "known_limit": "Against measurements of liquid metals on crystals with a gap, this method's works of separation did worse than predicting no change. They are those of ideal, clean faces, and can be many times the measured ones, above all on diamond, SiC and nitrides. Our DFT code often warns that a k-mesh, which is shifted off Γ, lacks the crystal's symmetry. For 107 bulk crystals with that warning, the HSE06 gaps were within 0.1 eV of VASP's. Its effect on the slabs is untested.", "warnings": ["Nothing tests how far the two crystals would react in time, or whether this interface could be grown. Other faces, endings or oxygen contents can give very different values."], "caution": "Some of these results are doubtful; see the notes after them.", "substrate": {"formula": "HfO2", "space_group": "Fm-3m", "lattice_lengths_A": [5.038, 5.038, 5.038], "face": "(111)", "cells_in_the_ending": 1, "outer_planes_before_relaxing": "O, Hf at 0.7 Å, O at 1.5 Å, O at 2.9 Å", "on_the_relaxed_bare_face": "each element's outermost atom lies at a depth of 0.0 Å for O and 0.8 Å for Hf", "hse06_gap_eV": 5.43, "r2scan_rvv10_gap_without_spin_orbit_coupling_eV": 4.29, "spin_orbit_coupling_included": true, "bare_ionisation_energy_eV": 7.87, "bare_electron_affinity_eV": 2.43}, "film": {"formula": "Zr3AlN", "space_group": "Cmcm", "lattice_lengths_A": [3.361, 11.527, 8.983], "face": "(001)", "cells_in_the_ending": 1, "outer_planes_before_relaxing": "Zr, N at 0.4 Å, Zr at 0.8 Å, ZrAl at 2.6 Å", "on_the_relaxed_bare_face": "each element's outermost atom lies at a depth of 0.0 Å for Zr, 0.2 Å for N and 2.5 Å for Al", "note": "The lattice lengths are the unstrained crystal's, and the bare levels the strained film's.", "bare_work_function_eV": 3.65}, "fit": "4 cells of Zr₃AlN(001) on 7 of HfO₂(111), with [1-10] along [1-21], in 76.9 Å² and 207 atoms; the film is strained by +4.1% and −4.6% in the plane and +0.7% along its normal", "values": {"electron_barrier_eV": 0.87, "hole_barrier_eV": 4.56, "work_of_separation_J_per_m2": 1.84, "shortest_distance_across_A": 2.17, "interface_dipole_eV": 0.34}, "standard_errors": {}, "definitions": {"electron_barrier_eV": "The substrate's conduction edge less the Fermi level.", "hole_barrier_eV": "The Fermi level less the substrate's valence edge.", "work_of_separation_J_per_m2": "The energy to part the interface into two relaxed slabs, with the film still strained.", "shortest_distance_across_A": "The shortest distance between an atom of the substrate and one of the film.", "interface_dipole_eV": "How far joining raises the film's levels against the substrate's, from where a common vacuum level puts them."}, "search": ["the learned potential PET-MAD, with D3's dispersion, relaxed 32 placings of 2 pairs of endings, and has a work of separation of 2.31 J/m² for this one", "HfO₂ ends, before relaxing and in one cell of its face, in O, Hf at 0.7 Å, O at 1.5 Å, O at 2.9 Å", "Zr₃AlN ends, before relaxing and in one cell of its face, in Zr, N at 0.4 Å, Zr at 0.8 Å, ZrAl at 2.6 Å"], "other_endings": ["in the same DFT with Zr₃AlN ending in ZrAl, Zr at 1.9 Å, N at 2.2 Å, Zr at 2.6 Å, which ranks 0.10 J/m² behind: electron barrier 1.16 eV, hole barrier 4.27 eV, dipole +0.21 eV and work of separation 1.73 J/m², with a bare work function of 3.80 eV for Zr₃AlN and Al–O nearest across (its joined cell's furthest atom, of O, moved 1.05 Å)"], "bonding": "shortest distance across 2.17 Å (Zr–O, the film's atom first); contacts within 1.17 times their covalent radii and 0.7 Å of both atoms' shortest: Zr–O 13.0 per nm² at 2.17–2.52 Å, Zr–Hf 1.3 per nm² at 3.38 Å", "structure": {"cell_A": [[0.0, 6.17, 0.0], [-12.468, -3.085, 0.0], [0.0, 0.0, 46.08]], "symbols": "O Hf O O Hf O O Hf O O Hf O O Hf O O Hf O O Hf O O Hf O O Hf O O Hf O O Hf O O Hf O O Hf O O Hf O O Hf O O Hf O O Hf O O Hf O O Hf O O Hf O O Hf O O Hf O O Hf O O Hf O O Hf O O Hf O O Hf O O Hf O O Hf O O Hf O O Hf O O Hf O O Hf O O Hf O O Hf O O Hf O O Hf O O Hf O O Hf O O Hf O O Hf O O Hf O O Hf O O Hf O O Hf O O Hf O O Hf O O Hf O O Hf O Zr Al Zr N Zr Zr Al Zr N Zr Zr Al Zr N Zr Zr Al Zr N Zr Zr Al Zr N Zr Zr Al Zr N Zr Zr Al Zr N Zr Zr Al Zr N Zr Zr Al Zr N Zr Zr Al Zr N Zr Zr Al Zr N Zr Zr Al Zr N Zr", "substrate_atoms": 147, "positions_from_the_learned_potential_A": [[-10.69, 2.06, 6.7], [-10.69, -0.01, 7.5], [-8.9, 1.03, 8.23], [-10.69, -0.0, 9.63], [-8.91, 1.03, 10.37], [-10.69, 2.06, 11.1], [-8.91, 1.03, 12.57], [-10.69, 2.06, 13.3], [-10.69, 0.0, 14.02], [-10.69, 2.06, 15.48], [-10.69, -0.0, 16.2], [-8.91, 1.03, 16.93], [-10.69, -0.0, 18.39], [-8.91, 1.03, 19.11], [-10.69, 2.06, 19.84], [-8.89, 1.0, 21.28], [-10.73, 2.11, 21.9], [-10.64, 0.3, 22.9], [-10.69, 2.5, 24.9], [-10.72, 0.24, 24.94], [-8.87, 1.0, 25.62], [-7.12, 2.06, 6.7], [-7.13, -0.01, 7.5], [-5.34, 1.03, 8.23], [-7.12, -0.0, 9.63], [-5.35, 1.03, 10.37], [-7.12, 2.06, 11.1], [-5.34, 1.03, 12.57], [-7.12, 2.06, 13.3], [-7.12, 0.0, 14.02], [-7.12, 2.06, 15.48], [-7.12, 0.0, 16.2], [-5.34, 1.03, 16.93], [-7.12, 0.0, 18.39], [-5.34, 1.03, 19.11], [-7.12, 2.06, 19.84], [-5.35, 1.04, 21.36], [-7.17, 2.0, 21.97], [-7.16, -0.05, 22.78], [-7.1, 2.07, 24.1], [-7.21, -0.12, 24.95], [-5.55, 1.1, 25.7], [-8.9, -1.03, 6.7], [-8.91, 3.08, 7.5], [-7.12, 4.11, 8.23], [-8.91, 3.08, 9.63], [-7.13, 4.11, 10.37], [-8.91, -1.03, 11.1], [-7.12, 4.11, 12.57], [-8.91, -1.03, 13.3], [-8.91, 3.09, 14.02], [-8.91, -1.03, 15.48], [-8.91, 3.09, 16.2], [-7.12, 4.11, 16.93], [-8.91, 3.09, 18.39], [-7.12, 4.11, 19.11], [-8.91, -1.03, 19.84], [-7.14, 4.06, 21.39], [-8.87, -1.02, 22.01], [-9.01, 2.98, 22.79], [-9.0, -1.15, 24.27], [-8.71, 3.03, 24.87], [-7.04, 4.0, 25.79], [-3.56, 2.06, 6.7], [-3.57, -0.01, 7.5], [-1.78, 1.03, 8.23], [-3.56, -0.0, 9.63], [-1.79, 1.03, 10.37], [-3.56, 2.06, 11.1], [-1.78, 1.03, 12.57], [-3.56, 2.06, 13.3], [-3.56, 0.0, 14.02], [-3.56, 2.06, 15.48], [-3.56, 0.0, 16.2], [-1.78, 1.03, 16.93], [-3.56, 0.0, 18.39], [-1.78, 1.03, 19.11], [-3.56, 2.06, 19.84], [-1.72, 1.1, 21.43], [-3.58, 2.03, 22.0], [-3.57, -0.05, 22.75], [-3.45, 1.93, 24.38], [-3.79, -0.04, 25.04], [-1.33, 1.63, 26.24], [-5.34, -1.03, 6.7], [-5.35, 3.08, 7.5], [-3.56, 4.11, 8.23], [-5.34, 3.08, 9.63], [-3.57, 4.11, 10.37], [-5.34, -1.03, 11.1], [-3.56, 4.11, 12.57], [-5.34, -1.03, 13.3], [-5.34, 3.09, 14.02], [-5.34, -1.03, 15.48], [-5.34, 3.09, 16.2], [-3.56, 4.11, 16.93], [-5.34, 3.09, 18.39], [-3.56, 4.11, 19.11], [-5.34, -1.03, 19.84], [-3.53, 4.08, 21.3], [-5.31, -1.04, 21.98], [-5.21, 3.09, 22.84], [-5.39, -1.04, 24.24], [-5.29, 3.05, 24.89], [-3.6, 4.06, 25.78], [-12.47, -1.03, 6.7], [-0.0, 6.16, 7.5], [-10.69, -2.06, 8.23], [-12.47, 3.08, 9.63], [-10.69, -2.06, 10.37], [-0.0, 2.06, 11.1], [-10.69, -2.06, 12.57], [0.0, 2.06, 13.3], [-0.0, 0.0, 14.02], [0.0, 2.06, 15.48], [-0.0, 0.0, 16.2], [-10.69, -2.06, 16.93], [-0.0, 0.0, 18.39], [-10.69, -2.06, 19.11], [0.0, 2.06, 19.84], [-10.73, -1.95, 21.42], [-12.46, -0.95, 22.03], [-12.45, 2.88, 22.89], [-12.28, -1.1, 24.18], [-0.11, 0.15, 25.04], [-10.54, -1.03, 26.61], [-1.78, 5.14, 6.7], [-1.78, 3.08, 7.5], [-12.47, 1.03, 8.23], [-1.78, 3.08, 9.63], [-0.01, 4.11, 10.37], [-1.78, 5.14, 11.1], [-0.0, 4.11, 12.57], [-1.78, 5.14, 13.3], [-1.78, 3.09, 14.02], [-1.78, 5.14, 15.48], [-1.78, 3.09, 16.2], [-0.0, 4.11, 16.93], [-1.78, 3.09, 18.39], [0.0, 4.11, 19.11], [-1.78, 5.14, 19.84], [-0.02, 4.07, 21.28], [-1.8, 5.18, 21.96], [-1.76, 3.26, 22.93], [-1.87, 5.45, 24.56], [-1.82, 3.29, 24.97], [-0.05, 4.06, 25.71], [-1.67, 3.36, 39.21], [-2.59, 0.58, 39.38], [-0.65, 5.71, 37.43], [-11.17, 1.52, 37.05], [-2.99, 1.98, 36.71], [-1.95, 4.33, 34.83], [-1.03, 0.88, 34.81], [-2.99, 2.01, 32.94], [-11.17, 1.54, 32.57], [-0.65, 5.71, 32.16], [-1.68, 3.29, 30.35], [-2.71, 0.59, 30.27], [-0.63, 5.6, 28.58], [-11.14, 1.5, 28.16], [-2.95, 1.92, 27.79], [-4.79, 2.59, 39.21], [-5.71, -0.19, 39.38], [-3.77, 4.94, 37.43], [-1.82, 3.83, 37.05], [-6.11, 1.21, 36.71], [-5.07, 3.56, 34.83], [-4.15, 0.11, 34.81], [-6.11, 1.24, 32.94], [-1.82, 3.85, 32.57], [-3.76, 4.92, 32.22], [-4.84, 2.68, 30.32], [-5.7, -0.22, 30.24], [-3.73, 4.84, 28.22], [-1.78, 3.79, 28.11], [-6.08, 1.15, 27.78], [-7.91, 1.82, 39.21], [-8.82, -0.97, 39.38], [-6.88, 4.17, 37.43], [-4.93, 3.06, 37.05], [-9.22, 0.44, 36.71], [-8.19, 2.79, 34.83], [-7.26, -0.66, 34.81], [-9.23, 0.46, 32.94], [-4.94, 3.08, 32.57], [-6.87, 4.16, 32.24], [-7.93, 1.93, 30.31], [-8.76, -0.96, 30.2], [-6.9, 4.14, 28.05], [-4.9, 2.95, 28.01], [-9.21, 0.49, 27.76], [-11.03, 1.05, 39.21], [-11.94, -1.74, 39.38], [-10.0, 3.4, 37.43], [-8.05, 2.29, 37.05], [-12.34, -0.33, 36.71], [-11.3, 2.02, 34.83], [-10.38, -1.44, 34.81], [-12.34, -0.31, 32.94], [-8.05, 2.31, 32.57], [-9.99, 3.4, 32.19], [-10.99, 1.04, 30.36], [-11.9, -1.66, 30.25], [-10.1, 3.45, 28.22], [-8.05, 2.28, 28.06], [-12.35, -0.3, 27.69]], "relaxed_positions_A": [[-10.69, 2.06, 6.7], [-10.69, -0.01, 7.5], [-8.9, 1.03, 8.23], [-10.69, -0.0, 9.63], [-8.91, 1.03, 10.37], [-10.69, 2.06, 11.1], [-8.91, 1.03, 12.57], [-10.69, 2.06, 13.3], [-10.69, 0.0, 14.02], [-10.69, 2.06, 15.48], [-10.69, 0.0, 16.2], [-8.91, 1.03, 16.93], [-10.69, 0.0, 18.39], [-8.91, 1.03, 19.11], [-10.69, 2.06, 19.84], [-8.91, 0.97, 21.24], [-10.78, 2.11, 21.93], [-10.64, 0.28, 22.9], [-10.74, 2.49, 24.83], [-10.74, 0.25, 24.96], [-8.82, 0.99, 25.51], [-7.12, 2.06, 6.7], [-7.13, -0.01, 7.5], [-5.34, 1.03, 8.23], [-7.12, -0.0, 9.63], [-5.35, 1.03, 10.37], [-7.12, 2.06, 11.1], [-5.34, 1.03, 12.57], [-7.12, 2.06, 13.3], [-7.12, 0.0, 14.02], [-7.12, 2.06, 15.48], [-7.12, 0.0, 16.2], [-5.34, 1.03, 16.93], [-7.12, 0.0, 18.39], [-5.34, 1.03, 19.11], [-7.12, 2.06, 19.84], [-5.37, 1.09, 21.33], [-7.22, 1.96, 21.99], [-7.15, -0.01, 22.79], [-7.06, 2.35, 23.96], [-7.18, -0.31, 25.21], [-5.71, 1.16, 25.62], [-8.9, -1.03, 6.7], [-8.91, 3.08, 7.5], [-7.12, 4.11, 8.23], [-8.91, 3.08, 9.63], [-7.13, 4.11, 10.37], [-8.91, -1.03, 11.1], [-7.12, 4.11, 12.57], [-8.91, -1.03, 13.3], [-8.91, 3.09, 14.02], [-8.91, -1.03, 15.48], [-8.91, 3.09, 16.2], [-7.12, 4.11, 16.93], [-8.91, 3.09, 18.39], [-7.12, 4.11, 19.11], [-8.91, -1.03, 19.84], [-7.14, 4.06, 21.37], [-8.85, -1.04, 22.09], [-9.08, 2.96, 22.74], [-8.96, -1.19, 24.25], [-8.74, 3.0, 24.85], [-7.07, 3.88, 25.87], [-3.56, 2.06, 6.7], [-3.57, -0.01, 7.5], [-1.78, 1.03, 8.23], [-3.56, -0.0, 9.63], [-1.79, 1.03, 10.37], [-3.56, 2.06, 11.1], [-1.78, 1.03, 12.57], [-3.56, 2.06, 13.3], [-3.56, 0.0, 14.02], [-3.56, 2.06, 15.48], [-3.56, 0.0, 16.2], [-1.78, 1.03, 16.93], [-3.56, 0.0, 18.39], [-1.78, 1.03, 19.11], [-3.56, 2.06, 19.84], [-1.73, 1.14, 21.38], [-3.57, 2.03, 22.04], [-3.58, -0.05, 22.63], [-3.47, 1.89, 24.37], [-3.84, -0.02, 25.25], [-1.35, 1.74, 26.22], [-5.34, -1.03, 6.7], [-5.35, 3.08, 7.5], [-3.56, 4.11, 8.23], [-5.34, 3.08, 9.63], [-3.57, 4.11, 10.37], [-5.34, -1.03, 11.1], [-3.56, 4.11, 12.57], [-5.34, -1.03, 13.3], [-5.34, 3.09, 14.02], [-5.34, -1.03, 15.48], [-5.34, 3.09, 16.2], [-3.56, 4.11, 16.93], [-5.34, 3.09, 18.39], [-3.56, 4.11, 19.11], [-5.34, -1.03, 19.84], [-3.51, 4.06, 21.23], [-5.32, -1.02, 22.06], [-5.08, 3.18, 22.85], [-5.4, -1.02, 24.28], [-5.28, 3.06, 24.9], [-3.57, 4.05, 25.8], [-12.47, -1.03, 6.7], [-0.0, 6.16, 7.5], [-10.69, -2.06, 8.23], [-12.47, 3.08, 9.63], [-10.69, -2.06, 10.37], [-0.0, 2.06, 11.1], [-10.69, -2.06, 12.57], [0.0, 2.06, 13.3], [0.0, 0.0, 14.02], [0.0, 2.06, 15.48], [0.0, 0.0, 16.2], [-10.69, -2.06, 16.93], [0.0, 0.0, 18.39], [-10.69, -2.06, 19.11], [0.0, 2.06, 19.84], [-10.71, -1.92, 21.36], [-12.44, -1.02, 22.11], [-12.48, 2.95, 22.73], [-12.25, -1.16, 24.2], [-0.17, 0.15, 25.28], [-10.52, -1.03, 26.57], [-1.78, 5.14, 6.7], [-1.78, 3.08, 7.5], [-12.47, 1.03, 8.23], [-1.78, 3.08, 9.63], [-0.01, 4.11, 10.37], [-1.78, 5.14, 11.1], [0.0, 4.11, 12.57], [-1.78, 5.14, 13.3], [-1.78, 3.09, 14.02], [-1.78, 5.14, 15.48], [-1.78, 3.09, 16.2], [0.0, 4.11, 16.93], [-1.78, 3.09, 18.39], [0.0, 4.11, 19.11], [-1.78, 5.14, 19.84], [-0.03, 4.03, 21.25], [-1.81, 5.2, 22.01], [-1.76, 3.28, 22.95], [-1.89, 5.53, 24.52], [-1.84, 3.33, 24.98], [-0.07, 4.09, 25.69], [-1.66, 3.29, 39.19], [-2.58, 0.51, 39.37], [-0.64, 5.64, 37.41], [-11.16, 1.45, 37.04], [-2.98, 1.92, 36.69], [-1.94, 4.26, 34.82], [-1.02, 0.81, 34.79], [-2.98, 1.94, 32.92], [-11.16, 1.47, 32.56], [-0.63, 5.64, 32.17], [-1.67, 3.25, 30.33], [-2.65, 0.54, 30.3], [-0.62, 5.54, 28.54], [-11.12, 1.45, 28.11], [-2.94, 1.88, 27.8], [-4.78, 2.52, 39.19], [-5.7, -0.26, 39.37], [-3.76, 4.87, 37.41], [-1.81, 3.76, 37.04], [-6.1, 1.14, 36.69], [-5.06, 3.49, 34.82], [-4.14, 0.04, 34.79], [-6.1, 1.17, 32.92], [-1.81, 3.78, 32.56], [-3.74, 4.85, 32.2], [-4.79, 2.57, 30.3], [-5.69, -0.26, 30.26], [-3.72, 4.83, 28.19], [-1.79, 3.77, 28.12], [-6.05, 1.12, 27.76], [-7.9, 1.75, 39.19], [-8.81, -1.03, 39.37], [-6.87, 4.1, 37.41], [-4.92, 2.99, 37.04], [-9.21, 0.37, 36.69], [-8.18, 2.72, 34.82], [-7.25, -0.73, 34.79], [-9.22, 0.4, 32.92], [-4.93, 3.01, 32.56], [-6.86, 4.09, 32.2], [-7.91, 1.81, 30.3], [-8.77, -1.01, 30.23], [-6.87, 4.12, 28.1], [-4.89, 2.95, 28.02], [-9.18, 0.45, 27.75], [-11.02, 0.98, 39.19], [-11.93, -1.8, 39.37], [-9.99, 3.33, 37.41], [-8.04, 2.22, 37.04], [-12.33, -0.4, 36.69], [-11.29, 1.95, 34.82], [-10.37, -1.5, 34.79], [-12.33, -0.38, 32.92], [-8.04, 2.24, 32.56], [-9.98, 3.32, 32.17], [-11.0, 0.95, 30.33], [-11.92, -1.74, 30.27], [-10.1, 3.39, 28.22], [-8.04, 2.26, 28.05], [-12.34, -0.35, 27.7]], "largest_force_eV_per_A": 0.076}, "notes_on_the_results": {"warnings": ["The joined cell has rearranged, moving an atom of O in HfO₂ by 1.4 Å, and another search could end elsewhere.", "The crystals have begun to react or mix, and the values include that. These atoms have lost at least half of their shortest bonds to their own crystal, and are bonded to the other: 1 O of HfO₂ (from Hf to Zr)."]}, "run_times": ["structure search with the learned potential PET-MAD and D3 (207 atoms): 713 s on 16 vCPUs (AMD EPYC).", "r²SCAN+rVV10 potentials and edges of a bulk crystal in our DFT code (3 atoms): 7 s on 16 vCPUs (Intel Xeon).", "HSE06 band edges of a bulk crystal in our DFT code (3 atoms): 8 s on 16 vCPUs (Intel Xeon).", "r²SCAN+rVV10 relaxation of a slab in our DFT code, 6 runs (60 to 207 atoms): 141 to 4,191 s each on 16 vCPUs (Intel Xeon).", "r²SCAN+rVV10 single point of a slab in our DFT code, 2 runs (207 atoms): 510 to 528 s each on 60 vCPUs (AMD EPYC, Intel Xeon).", "r²SCAN+rVV10 single point of a slab in our DFT code, 3 runs (60 to 147 atoms): 126 to 434 s each on 16 vCPUs (AMD EPYC, Intel Xeon)."]}